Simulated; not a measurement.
{"material": "P6₃/mmc MoSe₂(0001) on Pca2₁ CoAsS(010)", "family": "junctions of semiconductors and insulators", "design": {"substrate": "CoAsS", "film": "MoSe2", "fit": 1}, "method": "One abrupt interface between two stoichiometric slabs in vacuum, at 0 K, with the film strained to the substrate. Indices are on the axes of each space group's standard setting. Each crystal was relaxed beforehand in r²SCAN+rVV10 in VASP. The learned potential PET-MAD ranked its faces and endings, and with D3 chose the arrangement, and but for magnetic metals and some other magnets set the film's thinning and inner displacements and each slab's far face, which DFT holds as they are. r²SCAN+rVV10 in our DFT code (PAW, 480 eV, dipole correction) relaxed up to 6 Å on each side of the interface, and the same atoms of each slab alone, for up to three pairs of endings. The values are those of the pair with the highest work of separation less the cost of its two cuts, which is the potential's less what the bare slabs gain in DFT. Band edges are those of the unstrained bulk crystals in HSE06, plus any spin–orbit shift from r²SCAN in VASP, lined up by the atoms' potentials in each slab's middle, and followed to the interface along any field there.", "check_against_measurements": {"summary": "The valence offsets were compared with published measurements on 103 pairs, whatever face was measured, and the conduction offsets on 40, many of them derived from measured gaps. They were 0.91 and 0.93 eV off (root mean square). Half of the valence offsets were within 0.38 eV, but 19 missed by over 1 eV, and the worst by 3.9 eV. Sorted afterwards, those with a face that is said to be made neutral by a partly filled plane, or with a warning of a field, did no better than predicting no change, and those with a gap of over 6 eV were about 1.2 eV off. The work and the dipole are unchecked. About a fifth of the library was added after this comparison: most of its magnets, ordered alloys and semimetals, every crystal of over 24 atoms, and those with Pr, Nd or a noble gas.", "properties": {"valence offset": {"bar": "missed, with a mean error in a change of 0.92 eV, against a bar of 0.35 and 1.76 for predicting no change", "least_change_taken_as_resolved": "0.95 eV"}, "conduction offset": {"bar": "missed, with a mean error in a change of 0.70 eV, against a bar of 0.35 and 1.42 for predicting no change", "least_change_taken_as_resolved": "0.95 eV"}}}, "warnings": ["Nothing tests how far the two crystals would react in time, or whether this interface could be grown. Other faces, endings or oxygen contents can give very different values."], "substrate": {"formula": "CoAsS", "space_group": "Pca2_1", "lattice_lengths_A": [5.544, 5.55, 5.539], "face": "(010)", "cells_in_the_ending": 1, "outer_planes_before_relaxing": "S₂, Co₂ at 0.6 Å, As₂ at 1.3 Å, As₂ at 2.8 Å", "on_the_relaxed_bare_face": "each element's outermost atom lies at a depth of 0.0 Å for S, 0.7 Å for Co and 1.2 Å for As", "hse06_gap_eV": 1.78, "r2scan_rvv10_gap_without_spin_orbit_coupling_eV": 1.12, "spin_orbit_coupling_included": true, "bare_ionisation_energy_eV": 6.12, "bare_electron_affinity_eV": 4.33}, "film": {"formula": "MoSe2", "space_group": "P6_3/mmc", "lattice_lengths_A": [3.31, 3.31, 13.126], "face": "(0001)", "cells_in_the_ending": 1, "outer_planes_before_relaxing": "Se, Mo at 1.7 Å", "on_the_relaxed_bare_face": "each element's outermost atom lies at a depth of 0.0 Å for Se and 1.7 Å for Mo", "note": "The lattice lengths are the unstrained crystal's, and the bare levels the strained film's.", "hse06_gap_eV": 1.4, "r2scan_rvv10_gap_without_spin_orbit_coupling_eV": 1.0, "spin_orbit_coupling_included": true, "bare_ionisation_energy_eV": 5.33, "bare_electron_affinity_eV": 3.93}, "fit": "10 cells of MoSe₂(0001) on 3 of CoAsS(010), with [1-100] along [100], in 92.1 Å² and 264 atoms; the film is strained by +0.4% and −3.3% in the plane and +1.0% along its normal", "values": {"valence_offset_eV": 0.73, "conduction_offset_eV": 0.35, "work_of_separation_J_per_m2": 0.33, "shortest_distance_across_A": 3.23, "interface_dipole_eV": -0.06, "alignment": "staggered (type II), with the lower conduction edge in CoAsS and the higher valence edge in MoSe₂"}, "standard_errors": {}, "definitions": {"valence_offset_eV": "The film's valence edge less the substrate's.", "conduction_offset_eV": "The film's conduction edge less the substrate's.", "work_of_separation_J_per_m2": "The energy to part the interface into two relaxed slabs, with the film still strained.", "shortest_distance_across_A": "The shortest distance between an atom of the substrate and one of the film.", "interface_dipole_eV": "How far joining raises the film's levels against the substrate's, from where a common vacuum level puts them."}, "search": ["the learned potential PET-MAD, with D3's dispersion, relaxed 32 placings, and has a work of separation of 0.43 J/m² for this one", "CoAsS ends, before relaxing and in one cell of its face, in S₂, Co₂ at 0.6 Å, As₂ at 1.3 Å, As₂ at 2.8 Å", "MoSe₂ ends, before relaxing and in one cell of its face, in Se, Mo at 1.7 Å"], "other_endings": [], "bonding": "shortest distance across 3.23 Å (Se–S, the film's atom first); contacts within 1.17 times their covalent radii and 0.7 Å of both atoms' shortest: none", "structure": {"cell_A": [[0.0, 5.544, 0.0], [-16.616, 0.0, 0.0], [0.0, 0.0, 60.48]], "symbols": "S S Co Co As As As As Co Co S S S S Co Co As As As As Co Co S S S S Co Co As As As As Co Co S S S S Co Co As As As As Co Co S S S S Co Co As As As As Co Co S S S S Co Co As As As As Co Co S S S S Co Co As As As As Co Co S S S S Co Co As As As As Co Co S S S S Co Co As As As As Co Co S S S S Co Co As As As As Co Co S S S S Co Co As As As As Co Co S S S S Co Co As As As As Co Co S S Se Mo Se Se Mo Se Se Mo Se Se Mo Se Se Mo Se Se Mo Se Se Mo Se Se Mo Se Se Mo Se Se Mo Se Se Mo Se Se Mo Se Se Mo Se Se Mo Se Se Mo Se Se Mo Se Se Mo Se Se Mo Se Se Mo Se Se Mo Se Se Mo Se Se Mo Se Se Mo Se Se Mo Se Se Mo Se Se Mo Se Se Mo Se Se Mo Se Se Mo Se Se Mo Se Se Mo Se Se Mo Se Se Mo Se Se Mo Se Se Mo Se Se Mo Se Se Mo Se Se Mo Se Se Mo Se Se Mo Se", "substrate_atoms": 144, "positions_from_the_learned_potential_A": [[-7.56, 4.84, 6.79], [-10.33, 3.47, 6.79], [-11.11, 5.44, 7.47], [-8.34, 2.87, 7.47], [-8.97, 0.67, 7.98], [-6.21, 2.1, 7.98], [-6.21, 4.87, 9.54], [-8.98, 3.44, 9.54], [-8.31, 0.04, 10.24], [-11.08, 2.73, 10.24], [-10.4, 0.66, 10.83], [-7.63, 2.11, 10.83], [-7.64, 4.89, 12.28], [-10.41, 3.43, 12.28], [-11.07, 5.52, 12.89], [-8.3, 2.8, 12.89], [-8.96, 0.66, 13.61], [-6.19, 2.11, 13.61], [-6.19, 4.88, 15.06], [-8.96, 3.44, 15.06], [-8.3, 0.03, 15.78], [-11.07, 2.74, 15.78], [-10.41, 0.65, 16.39], [-7.64, 2.12, 16.39], [-7.64, 4.89, 17.83], [-10.41, 3.43, 17.83], [-11.07, 5.52, 18.44], [-8.3, 2.8, 18.44], [-8.96, 0.66, 19.16], [-6.19, 2.11, 19.16], [-6.19, 4.88, 20.61], [-8.96, 3.44, 20.61], [-8.3, 0.03, 21.33], [-11.07, 2.74, 21.33], [-10.41, 0.65, 21.94], [-7.64, 2.12, 21.94], [-7.64, 4.88, 23.39], [-10.4, 3.44, 23.39], [-11.09, 5.5, 23.99], [-8.32, 2.82, 23.98], [-8.98, 0.68, 24.68], [-6.21, 2.09, 24.67], [-6.21, 4.86, 26.23], [-8.98, 3.46, 26.25], [-8.33, 0.11, 26.76], [-11.11, 2.69, 26.76], [-10.33, 0.74, 27.4], [-7.55, 2.06, 27.39], [-2.03, 4.84, 6.79], [-4.8, 3.47, 6.79], [-5.57, 5.44, 7.47], [-2.8, 2.87, 7.47], [-3.44, 0.67, 7.98], [-0.67, 2.1, 7.98], [-0.67, 4.87, 9.54], [-3.44, 3.44, 9.54], [-2.77, 0.04, 10.24], [-5.54, 2.73, 10.24], [-4.86, 0.66, 10.83], [-2.09, 2.11, 10.83], [-2.1, 4.89, 12.28], [-4.87, 3.43, 12.28], [-5.54, 5.52, 12.89], [-2.77, 2.8, 12.89], [-3.42, 0.66, 13.61], [-0.65, 2.11, 13.61], [-0.65, 4.88, 15.06], [-3.42, 3.44, 15.06], [-2.77, 0.03, 15.78], [-5.54, 2.74, 15.78], [-4.87, 0.65, 16.39], [-2.1, 2.12, 16.39], [-2.1, 4.89, 17.83], [-4.87, 3.43, 17.83], [-5.54, 5.52, 18.44], [-2.77, 2.8, 18.44], [-3.42, 0.66, 19.16], [-0.65, 2.11, 19.16], [-0.65, 4.88, 20.61], [-3.42, 3.44, 20.61], [-2.77, 0.03, 21.33], [-5.54, 2.74, 21.33], [-4.87, 0.65, 21.94], [-2.1, 2.12, 21.94], [-2.09, 4.88, 23.38], [-4.87, 3.44, 23.38], [-5.55, 5.5, 23.98], [-2.78, 2.82, 23.97], [-3.44, 0.67, 24.66], [-0.67, 2.09, 24.66], [-0.67, 4.86, 26.24], [-3.44, 3.45, 26.22], [-2.8, 0.09, 26.74], [-5.57, 2.67, 26.75], [-4.8, 0.7, 27.4], [-2.02, 2.04, 27.34], [-13.1, 4.84, 6.79], [-15.87, 3.47, 6.79], [-0.03, 5.44, 7.47], [-13.88, 2.87, 7.47], [-14.51, 0.67, 7.98], [-11.75, 2.1, 7.98], [-11.75, 4.87, 9.54], [-14.52, 3.44, 9.54], [-13.85, 0.04, 10.24], [-0.01, 2.73, 10.24], [-15.94, 0.66, 10.83], [-13.17, 2.11, 10.83], [-13.18, 4.89, 12.28], [-15.95, 3.43, 12.28], [-16.61, 5.52, 12.89], [-13.84, 2.8, 12.89], [-14.5, 0.66, 13.61], [-11.73, 2.11, 13.61], [-11.73, 4.88, 15.06], [-14.5, 3.44, 15.06], [-13.84, 0.03, 15.78], [-16.61, 2.74, 15.78], [-15.95, 0.65, 16.39], [-13.18, 2.12, 16.39], [-13.18, 4.89, 17.83], [-15.95, 3.43, 17.83], [-16.61, 5.52, 18.44], [-13.84, 2.8, 18.44], [-14.5, 0.66, 19.16], [-11.73, 2.11, 19.16], [-11.73, 4.88, 20.61], [-14.5, 3.44, 20.61], [-13.84, 0.03, 21.33], [-16.61, 2.74, 21.33], [-15.95, 0.65, 21.94], [-13.18, 2.12, 21.94], [-13.17, 4.88, 23.39], [-15.94, 3.44, 23.38], [-0.01, 5.5, 23.98], [-13.85, 2.82, 23.98], [-14.52, 0.68, 24.68], [-11.75, 2.1, 24.68], [-11.75, 4.88, 26.25], [-14.52, 3.45, 26.23], [-13.88, 0.1, 26.77], [-0.03, 2.67, 26.74], [-15.88, 0.71, 27.41], [-13.11, 2.07, 27.4], [-3.7, 1.26, 53.69], [-2.04, 2.17, 52.02], [-3.71, 1.26, 50.35], [-2.05, 2.2, 47.06], [-3.71, 1.29, 45.39], [-2.05, 2.2, 43.71], [-3.71, 1.27, 40.44], [-2.05, 2.18, 38.76], [-3.71, 1.27, 37.09], [-2.04, 2.21, 33.8], [-3.71, 1.3, 32.13], [-2.04, 2.22, 30.5], [-7.03, 1.26, 53.69], [-5.37, 2.17, 52.02], [-7.03, 1.26, 50.35], [-5.37, 2.2, 47.06], [-7.04, 1.29, 45.39], [-5.37, 2.2, 43.71], [-7.03, 1.27, 40.44], [-5.37, 2.18, 38.76], [-7.03, 1.27, 37.09], [-5.38, 2.22, 33.78], [-7.03, 1.3, 32.11], [-5.36, 2.23, 30.45], [-5.37, 4.04, 53.69], [-3.71, 4.94, 52.02], [-5.37, 4.04, 50.35], [-3.71, 4.97, 47.06], [-5.37, 4.06, 45.39], [-3.71, 4.97, 43.71], [-5.37, 4.05, 40.44], [-3.71, 4.96, 38.76], [-5.37, 4.05, 37.09], [-3.72, 4.99, 33.8], [-5.37, 4.08, 32.12], [-3.69, 4.99, 30.46], [-10.35, 1.26, 53.69], [-8.69, 2.17, 52.02], [-10.35, 1.26, 50.35], [-8.7, 2.2, 47.06], [-10.36, 1.29, 45.39], [-8.7, 2.2, 43.71], [-10.35, 1.27, 40.44], [-8.69, 2.18, 38.76], [-10.36, 1.27, 37.09], [-8.68, 2.21, 33.8], [-10.35, 1.29, 32.14], [-8.71, 2.21, 30.47], [-8.69, 4.04, 53.69], [-7.03, 4.94, 52.02], [-8.69, 4.04, 50.35], [-7.04, 4.97, 47.06], [-8.7, 4.06, 45.39], [-7.04, 4.97, 43.71], [-8.69, 4.05, 40.44], [-7.03, 4.96, 38.76], [-8.69, 4.05, 37.09], [-7.02, 4.99, 33.79], [-8.69, 4.07, 32.13], [-7.04, 4.99, 30.44], [-13.67, 1.26, 53.69], [-12.01, 2.17, 52.02], [-13.68, 1.26, 50.35], [-12.02, 2.2, 47.06], [-13.68, 1.29, 45.39], [-12.02, 2.2, 43.71], [-13.68, 1.27, 40.44], [-12.02, 2.18, 38.76], [-13.68, 1.27, 37.09], [-12.02, 2.21, 33.79], [-13.67, 1.3, 32.11], [-11.99, 2.21, 30.47], [-12.01, 4.04, 53.69], [-10.35, 4.94, 52.02], [-12.02, 4.04, 50.35], [-10.36, 4.97, 47.06], [-12.02, 4.06, 45.39], [-10.36, 4.97, 43.71], [-12.02, 4.05, 40.44], [-10.36, 4.96, 38.76], [-12.02, 4.05, 37.09], [-10.35, 4.97, 33.8], [-12.02, 4.07, 32.13], [-10.35, 4.97, 30.47], [-0.38, 1.26, 53.69], [-15.34, 2.17, 52.02], [-0.38, 1.26, 50.35], [-15.34, 2.2, 47.06], [-0.39, 1.29, 45.39], [-15.34, 2.2, 43.71], [-0.39, 1.27, 40.44], [-15.34, 2.18, 38.76], [-0.39, 1.27, 37.09], [-15.33, 2.22, 33.78], [-0.37, 1.3, 32.13], [-15.34, 2.22, 30.45], [-15.34, 4.04, 53.69], [-13.68, 4.94, 52.02], [-15.34, 4.04, 50.35], [-13.68, 4.97, 47.06], [-15.34, 4.06, 45.39], [-13.68, 4.97, 43.71], [-15.34, 4.05, 40.44], [-13.68, 4.96, 38.76], [-15.34, 4.05, 37.09], [-13.68, 4.99, 33.78], [-15.34, 4.08, 32.11], [-13.67, 4.98, 30.43], [-2.04, 4.04, 53.69], [-0.38, 4.94, 52.02], [-2.05, 4.04, 50.35], [-0.39, 4.97, 47.06], [-2.05, 4.06, 45.39], [-0.39, 4.97, 43.71], [-2.05, 4.05, 40.44], [-0.39, 4.96, 38.76], [-2.05, 4.05, 37.09], [-0.37, 4.99, 33.8], [-2.04, 4.09, 32.15], [-0.4, 4.99, 30.46]], "relaxed_positions_A": [[-7.56, 4.84, 6.79], [-10.33, 3.47, 6.79], [-11.11, 5.44, 7.47], [-8.34, 2.87, 7.47], [-8.97, 0.67, 7.98], [-6.21, 2.1, 7.98], [-6.21, 4.87, 9.54], [-8.98, 3.44, 9.54], [-8.31, 0.04, 10.24], [-11.08, 2.73, 10.24], [-10.4, 0.66, 10.83], [-7.63, 2.11, 10.83], [-7.64, 4.89, 12.28], [-10.41, 3.43, 12.28], [-11.07, 5.52, 12.89], [-8.3, 2.8, 12.89], [-8.96, 0.66, 13.61], [-6.19, 2.11, 13.61], [-6.19, 4.88, 15.06], [-8.96, 3.44, 15.06], [-8.3, 0.03, 15.78], [-11.07, 2.74, 15.78], [-10.41, 0.65, 16.39], [-7.64, 2.12, 16.39], [-7.64, 4.89, 17.83], [-10.41, 3.43, 17.83], [-11.07, 5.52, 18.44], [-8.3, 2.8, 18.44], [-8.96, 0.66, 19.16], [-6.19, 2.11, 19.16], [-6.19, 4.88, 20.61], [-8.96, 3.44, 20.61], [-8.3, 0.03, 21.33], [-11.07, 2.74, 21.33], [-10.41, 0.65, 21.94], [-7.64, 2.12, 21.94], [-7.64, 4.89, 23.39], [-10.41, 3.43, 23.39], [-11.08, 5.51, 24.01], [-8.31, 2.81, 24.01], [-8.97, 0.67, 24.69], [-6.2, 2.1, 24.68], [-6.16, 4.87, 26.23], [-8.93, 3.44, 26.24], [-8.29, 0.09, 26.76], [-11.07, 2.69, 26.76], [-10.27, 0.74, 27.42], [-7.49, 2.06, 27.41], [-2.03, 4.84, 6.79], [-4.8, 3.47, 6.79], [-5.57, 5.44, 7.47], [-2.8, 2.87, 7.47], [-3.44, 0.67, 7.98], [-0.67, 2.1, 7.98], [-0.67, 4.87, 9.54], [-3.44, 3.44, 9.54], [-2.77, 0.04, 10.24], [-5.54, 2.73, 10.24], [-4.86, 0.66, 10.83], [-2.09, 2.11, 10.83], [-2.1, 4.89, 12.28], [-4.87, 3.43, 12.28], [-5.54, 5.52, 12.89], [-2.77, 2.8, 12.89], [-3.42, 0.66, 13.61], [-0.65, 2.11, 13.61], [-0.65, 4.88, 15.06], [-3.42, 3.44, 15.06], [-2.77, 0.03, 15.78], [-5.54, 2.74, 15.78], [-4.87, 0.65, 16.39], [-2.1, 2.12, 16.39], [-2.1, 4.89, 17.83], [-4.87, 3.43, 17.83], [-5.54, 5.52, 18.44], [-2.77, 2.8, 18.44], [-3.42, 0.66, 19.16], [-0.65, 2.11, 19.16], [-0.65, 4.88, 20.61], [-3.42, 3.44, 20.61], [-2.77, 0.03, 21.33], [-5.54, 2.74, 21.33], [-4.87, 0.65, 21.94], [-2.1, 2.12, 21.94], [-2.1, 4.88, 23.38], [-4.87, 3.43, 23.38], [-5.54, 5.5, 24.0], [-2.77, 2.81, 23.99], [-3.44, 0.67, 24.67], [-0.67, 2.1, 24.67], [-0.62, 4.86, 26.22], [-3.39, 3.44, 26.22], [-2.76, 0.08, 26.74], [-5.52, 2.68, 26.75], [-4.74, 0.7, 27.41], [-1.96, 2.04, 27.36], [-13.1, 4.84, 6.79], [-15.87, 3.47, 6.79], [-0.03, 5.44, 7.47], [-13.88, 2.87, 7.47], [-14.51, 0.67, 7.98], [-11.75, 2.1, 7.98], [-11.75, 4.87, 9.54], [-14.52, 3.44, 9.54], [-13.85, 0.04, 10.24], [-0.01, 2.73, 10.24], [-15.94, 0.66, 10.83], [-13.17, 2.11, 10.83], [-13.18, 4.89, 12.28], [-15.95, 3.43, 12.28], [-16.61, 5.52, 12.89], [-13.84, 2.8, 12.89], [-14.5, 0.66, 13.61], [-11.73, 2.11, 13.61], [-11.73, 4.88, 15.06], [-14.5, 3.44, 15.06], [-13.84, 0.03, 15.78], [-16.61, 2.74, 15.78], [-15.95, 0.65, 16.39], [-13.18, 2.12, 16.39], [-13.18, 4.89, 17.83], [-15.95, 3.43, 17.83], [-16.61, 5.52, 18.44], [-13.84, 2.8, 18.44], [-14.5, 0.66, 19.16], [-11.73, 2.11, 19.16], [-11.73, 4.88, 20.61], [-14.5, 3.44, 20.61], [-13.84, 0.03, 21.33], [-16.61, 2.74, 21.33], [-15.95, 0.65, 21.94], [-13.18, 2.12, 21.94], [-13.18, 4.89, 23.39], [-15.94, 3.43, 23.38], [0.0, 5.5, 24.0], [-13.85, 2.81, 24.0], [-14.51, 0.67, 24.69], [-11.74, 2.11, 24.69], [-11.7, 4.88, 26.25], [-14.47, 3.44, 26.23], [-13.84, 0.09, 26.76], [0.01, 2.67, 26.74], [-15.82, 0.7, 27.42], [-13.06, 2.06, 27.41], [-3.7, 1.32, 53.77], [-2.04, 2.22, 52.09], [-3.7, 1.32, 50.43], [-2.05, 2.25, 47.14], [-3.71, 1.34, 45.46], [-2.05, 2.25, 43.79], [-3.7, 1.33, 40.51], [-2.04, 2.24, 38.84], [-3.7, 1.33, 37.16], [-2.04, 2.21, 33.9], [-3.71, 1.3, 32.22], [-2.05, 2.22, 30.59], [-7.02, 1.32, 53.77], [-5.36, 2.22, 52.09], [-7.03, 1.32, 50.43], [-5.37, 2.25, 47.14], [-7.03, 1.34, 45.46], [-5.37, 2.25, 43.79], [-7.03, 1.33, 40.51], [-5.37, 2.24, 38.84], [-7.03, 1.33, 37.16], [-5.38, 2.22, 33.87], [-7.03, 1.31, 32.19], [-5.36, 2.22, 30.53], [-5.36, 4.09, 53.77], [-3.7, 5.0, 52.09], [-5.36, 4.09, 50.43], [-3.71, 5.02, 47.14], [-5.37, 4.11, 45.46], [-3.71, 5.02, 43.79], [-5.37, 4.1, 40.51], [-3.7, 5.01, 38.84], [-5.37, 4.1, 37.16], [-3.72, 4.99, 33.89], [-5.37, 4.08, 32.2], [-3.68, 4.98, 30.54], [-10.35, 1.32, 53.77], [-8.69, 2.22, 52.09], [-10.35, 1.32, 50.43], [-8.69, 2.25, 47.14], [-10.35, 1.34, 45.46], [-8.69, 2.25, 43.79], [-10.35, 1.33, 40.51], [-8.69, 2.24, 38.84], [-10.35, 1.33, 37.16], [-8.68, 2.21, 33.88], [-10.35, 1.29, 32.23], [-8.72, 2.21, 30.54], [-8.68, 4.09, 53.77], [-7.03, 5.0, 52.09], [-8.69, 4.09, 50.43], [-7.03, 5.02, 47.14], [-8.69, 4.11, 45.46], [-7.03, 5.02, 43.79], [-8.69, 4.1, 40.51], [-7.03, 5.01, 38.84], [-8.69, 4.1, 37.16], [-7.03, 4.99, 33.87], [-8.69, 4.07, 32.21], [-7.04, 4.98, 30.51], [-13.67, 1.32, 53.77], [-12.01, 2.22, 52.09], [-13.67, 1.32, 50.43], [-12.02, 2.25, 47.14], [-13.68, 1.34, 45.46], [-12.02, 2.25, 43.79], [-13.67, 1.33, 40.51], [-12.01, 2.24, 38.84], [-13.67, 1.33, 37.16], [-12.02, 2.21, 33.89], [-13.67, 1.3, 32.19], [-11.99, 2.21, 30.55], [-12.01, 4.09, 53.77], [-10.35, 5.0, 52.09], [-12.01, 4.09, 50.43], [-10.35, 5.02, 47.14], [-12.02, 4.11, 45.46], [-10.35, 5.02, 43.79], [-12.01, 4.1, 40.51], [-10.35, 5.01, 38.84], [-12.01, 4.1, 37.16], [-10.35, 4.97, 33.89], [-12.01, 4.07, 32.22], [-10.35, 4.97, 30.55], [-0.38, 1.32, 53.77], [-15.33, 2.22, 52.09], [-0.38, 1.32, 50.43], [-15.34, 2.25, 47.14], [-0.38, 1.34, 45.46], [-15.34, 2.25, 43.79], [-0.38, 1.33, 40.51], [-15.34, 2.24, 38.84], [-0.38, 1.33, 37.16], [-15.32, 2.22, 33.87], [-0.38, 1.3, 32.21], [-15.34, 2.22, 30.53], [-15.33, 4.09, 53.77], [-13.67, 5.0, 52.09], [-15.33, 4.09, 50.43], [-13.68, 5.02, 47.14], [-15.34, 4.11, 45.46], [-13.68, 5.02, 43.79], [-15.33, 4.1, 40.51], [-13.67, 5.01, 38.84], [-15.34, 4.1, 37.16], [-13.68, 4.99, 33.87], [-15.33, 4.08, 32.2], [-13.66, 4.98, 30.51], [-2.04, 4.09, 53.77], [-0.38, 5.0, 52.09], [-2.04, 4.09, 50.43], [-0.38, 5.02, 47.14], [-2.05, 4.11, 45.46], [-0.38, 5.02, 43.79], [-2.04, 4.1, 40.51], [-0.38, 5.01, 38.84], [-2.04, 4.1, 37.16], [-0.37, 4.99, 33.89], [-2.04, 4.08, 32.24], [-0.4, 4.98, 30.54]], "largest_force_eV_per_A": 0.028}, "run_times": ["structure search with the learned potential PET-MAD and D3 (264 atoms): 491 s on 16 vCPUs (AMD EPYC).", "r²SCAN+rVV10 potentials and edges of a bulk crystal in our DFT code, 2 runs (6 to 12 atoms): 5 to 11 s each on 16 vCPUs (AMD EPYC, Intel Xeon).", "HSE06 band edges of a bulk crystal in our DFT code, 2 runs (6 to 12 atoms): 9 to 16 s each on 16 vCPUs (AMD EPYC).", "r²SCAN+rVV10 relaxation of a slab in our DFT code (264 atoms): 1,769 s on 60 vCPUs (Intel Xeon).", "r²SCAN+rVV10 single point of a slab in our DFT code (264 atoms): 574 s on 60 vCPUs (Intel Xeon).", "r²SCAN+rVV10 relaxation of a slab in our DFT code, 2 runs (120 to 144 atoms): 172 to 463 s each on 16 vCPUs (Intel Xeon).", "r²SCAN+rVV10 single point of a slab in our DFT code, 2 runs (120 to 144 atoms): 55 to 191 s each on 16 vCPUs (Intel Xeon)."]}